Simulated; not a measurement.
{"reaction": "RhCl(CO)2 + Cl2 → RhCl3(CO)2", "what": "Oxidative addition in the gas: the metal inserts into the Cl–Cl bond of Cl2.", "about": "One reaction of two uncharged molecules in the gas. The first is a precursor for atomic layer or chemical vapour deposition, a fragment of one or the product of its earlier exchanges, and the other a co-reactant, etchant, by-product or radical that it may meet. Such reactions run where doses overlap, and are only analogues of those on a surface. The reaction was listed by rule, so the same pair may react faster in another way, and its molecules may never have been made. Each is taken as a monomer, though some, such as BH3 and many of Al's, dimerise. Formulas show which atoms are joined, and no multiple bonds.", "method": {"program": "PySCF 2.15.1, in Gaussian basis sets with density fitting. Elements beyond Kr have scalar-relativistic core potentials, and lighter ones no relativity.", "search": "The learned potential OrbMol-v2 searched each molecule's shapes, conformers and spins. It sought the path from random guesses with the bonds half made, and by drawing the free molecules together, and followed each saddle down on both sides. Isomers of one complex are taken to interconvert freely.", "structures": "The lowest few forms of each molecule and the lowest path's saddles were relaxed in ωB97X-D3(BJ), in def2-TZVP with def2-SVP on C and H. So were that path's intermediates, and the reactants' complex and the deepest one where the potential binds them by over 34 kJ/mol, in one whole spin. That functional also gave the harmonic vibrations (by finite differences), the dipoles, the Mayer bond orders and the Hirshfeld charges, whose free atoms are spherical, spin-restricted Hartree–Fock ones.", "energies": "Single points on those structures in def2-TZVPD, with no counterpoise correction. ωB97M-V is the main method, and each molecule has the spin that is lowest in it. Open shells are unrestricted, and so is a singlet saddle, pair's complex or molecule with a partly filled d shell, where ωB97X-D3(BJ) finds that lower. Those states were tested for stability only in that functional, from which the others start. The d⁰ molecules of Cr, Ru and Os were tested too, unless a doubt says otherwise, but are taken as open shells only where all four functionals prefer that by 8 kJ/mol or more, since exact exchange favours it. Other singlet molecules are restricted and untested. r²SCAN has no exact exchange, and usually puts barriers too low. Spin–orbit coupling is left out, but for the levels of free O, OH and halogen atoms, which are from separate first-order PBE0 runs in our DFT code.", "CCSD(T)": "On restricted Hartree–Fock orbitals with a frozen core, in def2-TZVPP, plus MP2's change on going to def2-QZVPP. It isn't extrapolated to a complete basis. Transition metals' outer s and p shells, and the d shells of Ga to Br and In to I, are correlated in these valence bases with no counterpoise correction, which overbinds their saddles and complexes (by up to 26 kJ/mol, or 39%, in a few tests in MP2).", "thermal_terms": "Ideal gases at 1 bar, of rigid rotors with unscaled harmonic vibrations, each in one conformer. The entropy of modes under about 100 cm⁻¹ is damped by Grimme's formula. All the methods share these terms."}, "known_errors": ["Against measurements on small molecules, ωB97M-V missed three of our five marks. Its reaction enthalpies are off by 7 kJ/mol on average (8%) in 27 cases with no transition metal, which passed, and by 20 (24%) in 14 with one, which missed. Its 16 rates of abstraction are off threefold on average, which passed. Its 12 other rates are off twentyfold, and their changes between like cases by 106%, which missed. The worst are its only two of transition metals: Ti(NMe2)4 with NH3 is ten million times too slow, for no known reason, and Fe(CO)4 with H2, which changes spin, 20,000 times too fast. Its 20 activation energies are off by 7 kJ/mol (42%), which missed. In that order CCSD(T), which lacks that Ti case, is off by 6%, 16%, elevenfold, eightfold and 21%. Four more cases have no calculated rate. Nearly all the rates are of silanes and germanes, and none is of Mo, W, Ru, Rh or Ir, nor of an exchange between centres, a silylation, an addition to an oxo or a transfer of O.", "In 47 random cases with a rate, most of them small, a separate search from other random starts gave one over ten times higher in 1 (2%), by 300,000 times, and over ten times lower in 2.", "DFT refines only the potential's lowest saddle for a stage, unless that fails. "], "molecules": {"RhCl(CO)2": {"spin": "singlet", "charges_e": ["Rh +0.27"], "dipole_D": 3.4, "symmetry_number": 1}, "Cl2": {"spin": "singlet", "reacting_bonds": ["Cl–Cl 1.98 Å, order 1.10"], "charges_e": ["Cl -0.00"], "dipole_D": 0.0, "symmetry_number": 2}, "RhCl3(CO)2": {"spin": "singlet", "other_spins_over_it_kJ_mol": {"triplet": {"ωB97M-V": 40.0, "PW6B95-D3(BJ)": 38.7, "PBE0-D3(BJ)": 41.4, "r²SCAN-D4": 43.6}}, "reacting_bonds": ["Rh–Cl 2.29 Å, order 1.03", "Rh–Cl 2.26 Å, order 0.95"], "charges_e": ["Rh +0.46"], "dipole_D": 4.18, "symmetry_number": 1}}, "the_parted_bond_in_the_product": "Cl–Cl 3.27 Å, order 0.00", "reaction_enthalpy_at_298_K_kJ_mol": {"ωB97M-V": -142.7, "PW6B95-D3(BJ)": -138.1, "PBE0-D3(BJ)": -141.7, "r²SCAN-D4": -169.4, "CCSD(T)": -142.0, "range": "31.3 kJ/mol, 21% of their mean size", "signs": "agree"}, "of_which_zero_point_kJ_mol": 4.5, "reaction_entropy_at_298_K_J_mol_K": -151.6, "ωB97M-V_reaction_free_energy_at_1_bar_kJ_mol": {"100 °C": -85.7, "200 °C": -70.0, "300 °C": -54.5, "400 °C": -39.1}, "paths": [{"whole_spin": "singlet", "tries": 192, "path": "The lowest found, which DFT didn't confirm whole, so it has no rate. A lower one may exist.", "stages": [{"no_saddle_in_DFT": "The potential has one between the reactants' complex and the product. DFT converged one from it, but its descents didn't reach those minima.", "electronic_energy_of_the_potentials_saddle_over_the_free_reactants_kJ_mol": {"ωB97M-V": -14.2, "PW6B95-D3(BJ)": -23.3, "PBE0-D3(BJ)": -26.0, "r²SCAN-D4": -50.1, "range": "35.9 kJ/mol, 126% of their mean size", "signs": "agree"}}], "lowest_complexes_found": [{"what": "the reactants' complex", "enthalpy_over_the_free_reactants_at_298_K_kJ_mol": {"ωB97M-V": -61.5, "PW6B95-D3(BJ)": -62.3, "PBE0-D3(BJ)": -65.3, "r²SCAN-D4": -73.8, "range": "12.3 kJ/mol, 19% of their mean size", "signs": "agree"}, "entropy_at_298_K_J_mol_K": -145.3, "parting": ["Cl–Cl 2.00 Å, order 1.05"], "forming": ["Rh–Cl 3.67 Å, order 0.00", "Rh–Cl 2.41 Å, order 0.36"], "charge_on_the_first_reactants_atoms_e": -0.16}]}], "run_times": ["search over shapes, conformers and spins, with the learned potential OrbMol-v2, 3 runs (2 to 8 atoms): 12 to 27 s each on 4 vCPUs (AMD EPYC).", "ωB97X-D3(BJ) relaxations and vibrations, and single points in four functionals, in PySCF, 2 runs (6 to 8 atoms): 1,873 to 8,023 s each on 16 vCPUs (AMD EPYC).", "ωB97X-D3(BJ) relaxations and vibrations, and single points in four functionals, in PySCF (2 atoms): 15 s on 4 vCPUs (Intel Xeon).", "search for a reaction's path, with the learned potential OrbMol-v2, 2 runs (8 atoms): 134 to 178 s each on 16 vCPUs (AMD EPYC, Intel Xeon).", "ωB97X-D3(BJ) saddle search and vibrations, and single points in four functionals, in PySCF (8 atoms): 12,202 s on 8 vCPUs (Intel Xeon).", "ωB97X-D3(BJ) relaxation of a complex, its vibrations, and single points in four functionals, in PySCF (8 atoms): 522 s on 8 vCPUs (Intel Xeon).", "CCSD(T) in a triple-zeta basis, and MP2 in that and a quadruple-zeta one, in PySCF (6 atoms): 564 s on 8 vCPUs (AMD EPYC).", "CCSD(T) in a triple-zeta basis, and MP2 in that and a quadruple-zeta one, in PySCF (2 atoms): 20 s on 4 vCPUs (AMD EPYC).", "CCSD(T) in a triple-zeta basis, and MP2 in that and a quadruple-zeta one, in PySCF (8 atoms): 1,641 s on 16 vCPUs (AMD EPYC)."]}